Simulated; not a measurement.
{"material": "F-43m DyNiSb(110) on Immm Sr₂PdO₃(001)", "family": "junctions of semiconductors and insulators", "design": {"substrate": "Sr2PdO3", "film": "DyNiSb", "fit": 1}, "method": "One abrupt interface between two stoichiometric slabs in vacuum, at 0 K, with the film strained to the substrate. Indices are on the axes of each space group's standard setting. Each crystal was relaxed beforehand in r²SCAN+rVV10 in VASP. The learned potential PET-MAD ranked its faces and endings, and with D3 chose the arrangement, and but for magnetic metals and some other magnets set the film's thinning and inner displacements and each slab's far face, which DFT holds as they are. r²SCAN+rVV10 in our DFT code (PAW, 480 eV, dipole correction) relaxed up to 6 Å on each side of the interface, and the same atoms of each slab alone, for up to three pairs of endings. The values are those of the pair with the highest work of separation less the cost of its two cuts, which is the potential's less what the bare slabs gain in DFT. Band edges are those of the unstrained bulk crystals in HSE06, plus any spin–orbit shift from r²SCAN in VASP, lined up by the atoms' potentials in each slab's middle, and followed to the interface along any field there.", "check_against_measurements": {"summary": "The valence offsets were compared with published measurements on 103 pairs, whatever face was measured, and the conduction offsets on 40, many of them derived from measured gaps. They were 0.91 and 0.93 eV off (root mean square). Half of the valence offsets were within 0.38 eV, but 19 missed by over 1 eV, and the worst by 3.9 eV. Sorted afterwards, those with a face that is said to be made neutral by a partly filled plane, or with a warning of a field, did no better than predicting no change, and those with a gap of over 6 eV were about 1.2 eV off. The work and the dipole are unchecked. About a fifth of the library was added after this comparison: most of its magnets, ordered alloys and semimetals, every crystal of over 24 atoms, and those with Pr, Nd or a noble gas.", "properties": {"valence offset": {"bar": "missed, with a mean error in a change of 0.92 eV, against a bar of 0.35 and 1.76 for predicting no change", "least_change_taken_as_resolved": "0.95 eV"}, "conduction offset": {"bar": "missed, with a mean error in a change of 0.70 eV, against a bar of 0.35 and 1.42 for predicting no change", "least_change_taken_as_resolved": "0.95 eV"}}}, "known_limit": "Where our DFT code holds a lanthanide's 4f shell in the core, it uses pslibrary's PAW files with an added f projector. That projector was set by agreement with VASP, so a repeat in VASP isn't wholly independent. Our DFT code often warns that a k-mesh, which is shifted off Γ, lacks the crystal's symmetry. For 107 bulk crystals with that warning, the HSE06 gaps were within 0.1 eV of VASP's. Its effect on the slabs is untested.", "warnings": ["The 4f electrons of Dy are held in the core, as for a trivalent atom, by pslibrary's PAW files with an added f projector that was set by agreement with VASP.", "Nothing tests how far the two crystals would react in time, or whether this interface could be grown. Other faces, endings or oxygen contents can give very different values."], "caution": "Some of these results are doubtful; see the notes after them.", "substrate": {"formula": "Sr2PdO3", "space_group": "Immm", "lattice_lengths_A": [3.518, 3.992, 12.779], "face": "(001)", "cells_in_the_ending": 1, "outer_planes_before_relaxing": "SrO, PdO at 2.0 Å", "on_the_relaxed_bare_face": "each element's outermost atom lies at a depth of 0.0 Å for O, 0.2 Å for Sr and 2.0 Å for Pd", "hse06_gap_eV": 2.03, "r2scan_rvv10_gap_without_spin_orbit_coupling_eV": 0.57, "spin_orbit_coupling_included": true, "bare_ionisation_energy_eV": 3.89, "bare_electron_affinity_eV": 1.86}, "film": {"formula": "DyNiSb", "space_group": "F-43m", "lattice_lengths_A": [6.294, 6.294, 6.294], "face": "(110)", "cells_in_the_ending": 1, "outer_planes_before_relaxing": "DyNiSb, DyNiSb at 2.2 Å", "on_the_relaxed_bare_face": "each element's outermost atom lies at a depth of 0.0 Å for Sb, 0.1 Å for Dy and 0.3 Å for Ni", "note": "The lattice lengths are the unstrained crystal's, and the bare levels the strained film's.", "hse06_gap_eV": 0.43, "r2scan_rvv10_gap_without_spin_orbit_coupling_eV": 0.41, "spin_orbit_coupling_included": true, "bare_ionisation_energy_eV": 3.87, "bare_electron_affinity_eV": 3.43}, "fit": "3 cells of DyNiSb(110) on 6 of Sr₂PdO₃(001), with [1-1-2] along [010], in 84.3 Å² and 234 atoms; the film is strained by +3.6% and −3.2% in the plane and +0.1% along its normal", "values": {"valence_offset_eV": 1.57, "conduction_offset_eV": -0.03, "work_of_separation_J_per_m2": 1.0, "shortest_distance_across_A": 2.01, "interface_dipole_eV": 1.54, "alignment": "between types I and II, as the two conduction edges are nearly level"}, "standard_errors": {"valence_offset_eV": 0.2, "conduction_offset_eV": 0.2, "interface_dipole_eV": 0.2}, "definitions": {"valence_offset_eV": "The film's valence edge less the substrate's.", "conduction_offset_eV": "The film's conduction edge less the substrate's.", "work_of_separation_J_per_m2": "The energy to part the interface into two relaxed slabs, with the film still strained.", "shortest_distance_across_A": "The shortest distance between an atom of the substrate and one of the film.", "interface_dipole_eV": "How far joining raises the film's levels against the substrate's, from where a common vacuum level puts them.", "standard_errors": "Rough allowances for tied endings, a field in a slab, charge in r²SCAN's bands or a semimetal's gap on the k-mesh. They aren't statistical, and leave out the method's own error."}, "search": ["the learned potential PET-MAD, with D3's dispersion, relaxed 32 placings, and has a work of separation of 1.05 J/m² for this one", "Sr₂PdO₃ ends, before relaxing and in one cell of its face, in SrO, PdO at 2.0 Å", "DyNiSb ends, before relaxing and in one cell of its face, in DyNiSb, DyNiSb at 2.2 Å", "the potential has no spin, and was given Y in place of Dy"], "other_endings": [], "bonding": "shortest distance across 2.01 Å (Ni–O, the film's atom first); contacts within 1.17 times their covalent radii and 0.7 Å of both atoms' shortest: Ni–O 1.2 per nm² at 2.01 Å, Dy–O 3.6 per nm² at 2.20–2.25 Å, Sb–Sr 4.7 per nm² at 3.14–3.45 Å, Ni–Sr 2.4 per nm² at 3.45–3.48 Å", "structure": {"cell_A": [[0.0, 7.985, 0.0], [-10.555, 0.0, 0.0], [0.0, 0.0, 60.48]], "symbols": "O Sr Pd O Sr O O Sr Pd O Sr O O Sr Pd O Sr O O Sr Pd O Sr O O Sr Pd O Sr O O Sr Pd O Sr O O Sr Pd O Sr O O Sr Pd O Sr O O Sr Pd O Sr O O Sr Pd O Sr O O Sr Pd O Sr O O Sr Pd O Sr O O Sr Pd O Sr O O Sr Pd O Sr O O Sr Pd O Sr O O Sr Pd O Sr O O Sr Pd O Sr O O Sr Pd O Sr O O Sr Pd O Sr O O Sr Pd O Sr O O Sr Pd O Sr O O Sr Pd O Sr O O Sr Pd O Sr O O Sr Pd O Sr O Dy Ni Sb Dy Ni Sb Dy Ni Sb Dy Ni Sb Dy Ni Sb Dy Ni Sb Dy Ni Sb Dy Ni Sb Dy Ni Sb Dy Ni Sb Dy Ni Sb Dy Ni Sb Dy Ni Sb Dy Ni Sb Dy Ni Sb Dy Ni Sb Dy Ni Sb Dy Ni Sb Dy Ni Sb Dy Ni Sb Dy Ni Sb Dy Ni Sb Dy Ni Sb Dy Ni Sb Dy Ni Sb Dy Ni Sb Dy Ni Sb Dy Ni Sb Dy Ni Sb Dy Ni Sb", "substrate_atoms": 144, "positions_from_the_learned_potential_A": [[-5.28, 2.0, 7.22], [-3.52, 7.98, 7.36], [-5.28, 1.99, 9.26], [-5.28, 3.99, 9.18], [-7.04, 3.99, 11.12], [-5.28, 1.99, 11.31], [-7.04, 3.99, 13.59], [-5.28, 2.0, 13.76], [-7.04, 3.99, 15.64], [-7.04, 2.0, 15.64], [-5.28, 2.0, 17.51], [-7.04, 3.99, 17.68], [-5.28, 2.0, 19.98], [-3.52, 0.0, 20.15], [-5.28, 2.0, 22.02], [-5.28, 3.99, 22.02], [-7.04, 3.99, 23.9], [-5.28, 2.0, 24.07], [-7.05, 0.07, 26.3], [-5.24, 1.97, 26.54], [-7.12, 0.05, 28.34], [-6.9, 2.07, 28.5], [-5.27, 1.67, 30.22], [-3.37, 7.97, 30.69], [-5.28, 5.99, 7.22], [-3.52, 3.99, 7.36], [-5.28, 5.99, 9.26], [-5.28, 7.98, 9.18], [-7.04, 7.98, 11.12], [-5.28, 5.99, 11.31], [-7.04, 7.98, 13.59], [-5.28, 5.99, 13.76], [-7.04, 7.98, 15.64], [-7.04, 5.99, 15.64], [-5.28, 5.99, 17.51], [-7.04, 7.98, 17.68], [-5.28, 5.99, 19.98], [-3.52, 3.99, 20.15], [-5.28, 5.99, 22.02], [-5.28, 7.98, 22.02], [-7.04, 7.98, 23.9], [-5.28, 5.99, 24.07], [-7.03, 3.98, 26.45], [-5.26, 6.0, 26.54], [-7.06, 4.07, 28.5], [-6.98, 6.05, 28.32], [-5.27, 6.11, 30.3], [-3.7, 3.6, 30.73], [-1.76, 2.0, 7.22], [-0.0, 7.98, 7.36], [-1.76, 1.99, 9.26], [-1.77, 3.99, 9.18], [-3.52, 3.99, 11.12], [-1.76, 1.99, 11.31], [-3.52, 3.99, 13.59], [-1.76, 2.0, 13.76], [-3.52, 3.99, 15.64], [-3.52, 2.0, 15.64], [-1.76, 2.0, 17.51], [-3.52, 3.99, 17.68], [-1.76, 2.0, 19.98], [-0.0, 0.0, 20.15], [-1.76, 2.0, 22.02], [-1.76, 3.99, 22.02], [-3.52, 3.99, 23.9], [-1.76, 2.0, 24.07], [-3.52, 7.93, 26.43], [-1.71, 2.01, 26.51], [-3.43, 7.93, 28.49], [-3.31, 1.93, 28.4], [-1.62, 2.06, 30.25], [-0.05, 7.96, 30.64], [-1.76, 5.99, 7.22], [-0.0, 3.99, 7.36], [-1.76, 5.99, 9.26], [-1.77, 7.98, 9.18], [-3.52, 7.98, 11.12], [-1.76, 5.99, 11.31], [-3.52, 7.98, 13.59], [-1.76, 5.99, 13.76], [-3.52, 7.98, 15.64], [-3.52, 5.99, 15.64], [-1.76, 5.99, 17.51], [-3.52, 7.98, 17.68], [-1.76, 5.99, 19.98], [-0.0, 3.99, 20.15], [-1.76, 5.99, 22.02], [-1.76, 7.98, 22.02], [-3.52, 7.98, 23.9], [-1.76, 5.99, 24.07], [-3.54, 3.99, 26.48], [-1.8, 5.95, 26.52], [-3.62, 3.89, 28.54], [-3.58, 5.91, 28.57], [-1.75, 5.86, 30.22], [-10.55, 4.05, 30.34], [-8.79, 2.0, 7.22], [-7.04, 7.98, 7.36], [-8.79, 1.99, 9.26], [-8.8, 3.99, 9.18], [-0.0, 3.99, 11.12], [-8.79, 1.99, 11.31], [0.0, 3.99, 13.59], [-8.8, 2.0, 13.76], [0.0, 3.99, 15.64], [0.0, 2.0, 15.64], [-8.8, 2.0, 17.51], [0.0, 3.99, 17.68], [-8.8, 2.0, 19.98], [-7.04, 0.0, 20.15], [-8.8, 2.0, 22.02], [-8.8, 3.99, 22.02], [-10.56, 3.99, 23.9], [-8.8, 2.0, 24.07], [-0.02, 0.04, 26.41], [-8.75, 2.02, 26.51], [-0.06, 0.03, 28.43], [-10.36, 2.0, 28.49], [-8.69, 2.09, 30.27], [-7.12, 7.96, 30.33], [-8.79, 5.99, 7.22], [-7.04, 3.99, 7.36], [-8.79, 5.99, 9.26], [-8.8, 7.98, 9.18], [-0.0, 7.98, 11.12], [-8.79, 5.99, 11.31], [0.0, 7.98, 13.59], [-8.8, 5.99, 13.76], [0.0, 7.98, 15.64], [0.0, 5.99, 15.64], [-8.8, 5.99, 17.51], [0.0, 7.98, 17.68], [-8.8, 5.99, 19.98], [-7.04, 3.99, 20.15], [-8.8, 5.99, 22.02], [-8.8, 7.98, 22.02], [-10.56, 7.98, 23.9], [-8.8, 5.99, 24.07], [-0.0, 3.98, 26.3], [-8.8, 6.0, 26.49], [-0.0, 4.0, 28.34], [-0.06, 6.01, 28.32], [-8.88, 6.1, 30.1], [-7.11, 4.39, 30.75], [-0.39, 3.95, 53.2], [-10.15, 1.21, 52.99], [-2.2, 1.34, 53.26], [-0.42, 7.89, 50.94], [-10.14, 5.24, 50.95], [-2.21, 5.26, 50.96], [-0.42, 3.91, 48.71], [-3.1, 3.94, 48.71], [-2.21, 1.25, 48.71], [-0.42, 7.91, 46.48], [-10.13, 5.27, 46.48], [-9.25, 2.58, 46.48], [-0.42, 3.91, 44.25], [-10.13, 1.28, 44.25], [-2.21, 1.25, 44.25], [-0.42, 7.91, 42.02], [-10.13, 5.27, 42.02], [-9.25, 2.58, 42.02], [-0.42, 3.91, 39.8], [-10.13, 1.28, 39.8], [-2.21, 1.25, 39.8], [-0.44, 7.89, 37.53], [-10.14, 5.3, 37.59], [-9.26, 2.55, 37.6], [-0.42, 3.92, 35.44], [-10.16, 1.2, 35.34], [-2.22, 1.32, 35.15], [-0.28, 7.93, 32.8], [-10.06, 5.17, 33.27], [-9.28, 2.61, 33.31], [-3.91, 6.61, 53.2], [-3.11, 3.88, 52.99], [-5.71, 4.0, 53.26], [-3.94, 2.57, 50.94], [-3.11, 7.91, 50.95], [-5.73, 7.92, 50.96], [-3.94, 6.58, 48.71], [-6.61, 6.6, 48.71], [-5.73, 3.92, 48.71], [-3.94, 2.58, 46.48], [-3.1, 7.93, 46.48], [-2.21, 5.25, 46.48], [-3.94, 6.58, 44.25], [-3.1, 3.94, 44.25], [-5.73, 3.92, 44.25], [-3.94, 2.58, 42.02], [-3.1, 7.93, 42.02], [-2.21, 5.25, 42.02], [-3.94, 6.58, 39.8], [-3.1, 3.94, 39.8], [-5.73, 3.92, 39.8], [-3.93, 2.57, 37.54], [-3.11, 7.93, 37.57], [-2.24, 5.25, 37.58], [-3.92, 6.68, 35.29], [-3.09, 3.97, 35.36], [-5.69, 3.95, 35.32], [-3.84, 2.99, 32.83], [-3.14, 0.14, 32.66], [-2.09, 5.43, 33.31], [-7.42, 1.29, 53.2], [-6.63, 6.54, 52.99], [-9.23, 6.66, 53.26], [-7.46, 5.23, 50.94], [-6.63, 2.58, 50.95], [-9.24, 2.6, 50.96], [-7.46, 1.25, 48.71], [-10.13, 1.28, 48.71], [-9.25, 6.58, 48.71], [-7.46, 5.24, 46.48], [-6.61, 2.61, 46.48], [-5.73, 7.91, 46.48], [-7.46, 1.25, 44.25], [-6.61, 6.6, 44.25], [-9.25, 6.58, 44.25], [-7.46, 5.24, 42.02], [-6.61, 2.61, 42.02], [-5.73, 7.91, 42.02], [-7.46, 1.25, 39.8], [-6.61, 6.6, 39.8], [-9.25, 6.58, 39.8], [-7.47, 5.24, 37.55], [-6.61, 2.63, 37.6], [-5.73, 7.88, 37.59], [-7.45, 1.21, 35.43], [-6.6, 6.54, 35.3], [-9.2, 6.58, 35.25], [-7.36, 4.97, 32.86], [-6.59, 2.45, 33.36], [-5.78, 7.95, 33.16]], "relaxed_positions_A": [[-5.28, 2.0, 7.22], [-3.52, 7.98, 7.36], [-5.28, 1.99, 9.26], [-5.28, 3.99, 9.18], [-7.04, 3.99, 11.12], [-5.28, 1.99, 11.31], [-7.04, 3.99, 13.59], [-5.28, 2.0, 13.76], [-7.04, 3.99, 15.64], [-7.04, 2.0, 15.64], [-5.28, 2.0, 17.51], [-7.04, 3.99, 17.68], [-5.28, 2.0, 19.98], [-3.52, 0.0, 20.15], [-5.28, 2.0, 22.02], [-5.28, 3.99, 22.02], [-7.04, 3.99, 23.9], [-5.28, 2.0, 24.07], [-7.06, 0.06, 26.28], [-5.24, 1.97, 26.55], [-7.13, 0.05, 28.34], [-6.9, 2.06, 28.48], [-5.27, 1.7, 30.24], [-3.44, 7.93, 30.66], [-5.28, 5.99, 7.22], [-3.52, 3.99, 7.36], [-5.28, 5.99, 9.26], [-5.28, 7.98, 9.18], [-7.04, 7.98, 11.12], [-5.28, 5.99, 11.31], [-7.04, 7.98, 13.59], [-5.28, 5.99, 13.76], [-7.04, 7.98, 15.64], [-7.04, 5.99, 15.64], [-5.28, 5.99, 17.51], [-7.04, 7.98, 17.68], [-5.28, 5.99, 19.98], [-3.52, 3.99, 20.15], [-5.28, 5.99, 22.02], [-5.28, 7.98, 22.02], [-7.04, 7.98, 23.9], [-5.28, 5.99, 24.07], [-7.04, 3.99, 26.44], [-5.27, 6.01, 26.55], [-7.07, 4.07, 28.49], [-7.0, 6.05, 28.34], [-5.28, 6.1, 30.31], [-3.71, 3.65, 30.74], [-1.76, 2.0, 7.22], [-0.0, 7.98, 7.36], [-1.76, 1.99, 9.26], [-1.77, 3.99, 9.18], [-3.52, 3.99, 11.12], [-1.76, 1.99, 11.31], [-3.52, 3.99, 13.59], [-1.76, 2.0, 13.76], [-3.52, 3.99, 15.64], [-3.52, 2.0, 15.64], [-1.76, 2.0, 17.51], [-3.52, 3.99, 17.68], [-1.76, 2.0, 19.98], [0.0, 0.0, 20.15], [-1.76, 2.0, 22.02], [-1.76, 3.99, 22.02], [-3.52, 3.99, 23.9], [-1.76, 2.0, 24.07], [-3.52, 7.95, 26.39], [-1.73, 2.01, 26.53], [-3.44, 7.94, 28.48], [-3.32, 1.94, 28.43], [-1.65, 2.06, 30.28], [-0.08, 7.96, 30.63], [-1.76, 5.99, 7.22], [-0.0, 3.99, 7.36], [-1.76, 5.99, 9.26], [-1.77, 7.98, 9.18], [-3.52, 7.98, 11.12], [-1.76, 5.99, 11.31], [-3.52, 7.98, 13.59], [-1.76, 5.99, 13.76], [-3.52, 7.98, 15.64], [-3.52, 5.99, 15.64], [-1.76, 5.99, 17.51], [-3.52, 7.98, 17.68], [-1.76, 5.99, 19.98], [0.0, 3.99, 20.15], [-1.76, 5.99, 22.02], [-1.76, 7.98, 22.02], [-3.52, 7.98, 23.9], [-1.76, 5.99, 24.07], [-3.54, 3.98, 26.44], [-1.81, 5.96, 26.54], [-3.62, 3.9, 28.53], [-3.58, 5.92, 28.51], [-1.79, 5.87, 30.23], [-10.58, 4.04, 30.33], [-8.79, 2.0, 7.22], [-7.04, 7.98, 7.36], [-8.79, 1.99, 9.26], [-8.8, 3.99, 9.18], [-0.0, 3.99, 11.12], [-8.79, 1.99, 11.31], [0.0, 3.99, 13.59], [-8.8, 2.0, 13.76], [0.0, 3.99, 15.64], [0.0, 2.0, 15.64], [-8.8, 2.0, 17.51], [0.0, 3.99, 17.68], [-8.8, 2.0, 19.98], [-7.04, 0.0, 20.15], [-8.8, 2.0, 22.02], [-8.8, 3.99, 22.02], [-10.56, 3.99, 23.9], [-8.8, 2.0, 24.07], [-0.03, 0.03, 26.41], [-8.76, 2.02, 26.52], [-0.08, 0.02, 28.44], [-10.39, 2.0, 28.48], [-8.7, 2.11, 30.27], [-7.13, 7.97, 30.33], [-8.79, 5.99, 7.22], [-7.04, 3.99, 7.36], [-8.79, 5.99, 9.26], [-8.8, 7.98, 9.18], [-0.0, 7.98, 11.12], [-8.79, 5.99, 11.31], [0.0, 7.98, 13.59], [-8.8, 5.99, 13.76], [0.0, 7.98, 15.64], [0.0, 5.99, 15.64], [-8.8, 5.99, 17.51], [0.0, 7.98, 17.68], [-8.8, 5.99, 19.98], [-7.04, 3.99, 20.15], [-8.8, 5.99, 22.02], [-8.8, 7.98, 22.02], [-10.56, 7.98, 23.9], [-8.8, 5.99, 24.07], [-0.01, 3.98, 26.28], [-8.8, 6.0, 26.5], [-0.03, 4.0, 28.34], [-0.03, 6.01, 28.34], [-8.88, 6.1, 30.15], [-7.13, 4.35, 30.73], [-0.37, 3.94, 53.17], [-10.14, 1.2, 52.96], [-2.18, 1.32, 53.23], [-0.41, 7.88, 50.91], [-10.13, 5.23, 50.92], [-2.19, 5.25, 50.93], [-0.41, 3.9, 48.68], [-3.08, 3.93, 48.68], [-2.2, 1.24, 48.68], [-0.41, 7.89, 46.45], [-10.12, 5.26, 46.45], [-9.23, 2.57, 46.45], [-0.41, 3.9, 44.22], [-10.12, 1.26, 44.22], [-2.2, 1.24, 44.22], [-0.41, 7.89, 41.99], [-10.12, 5.26, 41.99], [-9.23, 2.57, 41.99], [-0.41, 3.9, 39.77], [-10.12, 1.26, 39.77], [-2.2, 1.24, 39.77], [-0.43, 7.88, 37.5], [-10.13, 5.29, 37.58], [-9.24, 2.54, 37.59], [-0.4, 3.89, 35.45], [-10.15, 1.19, 35.34], [-2.21, 1.3, 35.12], [-0.28, 7.92, 32.83], [-10.01, 5.17, 33.27], [-9.25, 2.6, 33.32], [-3.89, 6.6, 53.17], [-3.1, 3.86, 52.96], [-5.7, 3.98, 53.23], [-3.93, 2.56, 50.91], [-3.1, 7.89, 50.92], [-5.71, 7.91, 50.93], [-3.93, 6.56, 48.68], [-6.6, 6.59, 48.68], [-5.72, 3.9, 48.68], [-3.93, 2.57, 46.45], [-3.08, 7.92, 46.45], [-2.2, 5.23, 46.45], [-3.93, 6.56, 44.22], [-3.08, 3.93, 44.22], [-5.72, 3.9, 44.22], [-3.93, 2.57, 41.99], [-3.08, 7.92, 41.99], [-2.2, 5.23, 41.99], [-3.93, 6.56, 39.77], [-3.08, 3.93, 39.77], [-5.72, 3.9, 39.77], [-3.92, 2.55, 37.52], [-3.09, 7.92, 37.53], [-2.23, 5.25, 37.56], [-3.9, 6.65, 35.26], [-3.08, 3.93, 35.37], [-5.67, 3.95, 35.32], [-3.83, 3.01, 32.87], [-3.14, 0.22, 32.63], [-2.01, 5.4, 33.35], [-7.41, 1.28, 53.17], [-6.62, 6.53, 52.96], [-9.22, 6.65, 53.23], [-7.45, 5.22, 50.91], [-6.61, 2.57, 50.92], [-9.23, 2.58, 50.93], [-7.45, 1.24, 48.68], [-10.12, 1.26, 48.68], [-9.23, 6.56, 48.68], [-7.45, 5.23, 46.45], [-6.6, 2.6, 46.45], [-5.72, 7.9, 46.45], [-7.45, 1.24, 44.22], [-6.6, 6.59, 44.22], [-9.23, 6.56, 44.22], [-7.45, 5.23, 41.99], [-6.6, 2.6, 41.99], [-5.72, 7.9, 41.99], [-7.45, 1.24, 39.77], [-6.6, 6.59, 39.77], [-9.23, 6.56, 39.77], [-7.46, 5.23, 37.53], [-6.59, 2.62, 37.58], [-5.71, 7.86, 37.57], [-7.44, 1.21, 35.42], [-6.59, 6.53, 35.32], [-9.18, 6.58, 35.24], [-7.35, 4.95, 32.88], [-6.57, 2.45, 33.38], [-5.78, 7.95, 33.17]], "largest_force_eV_per_A": 0.026}, "notes_on_the_results": {"warnings": ["In r²SCAN's narrower gaps the two crystals' bands overlap, so charge that passes between them may make the offsets too small."]}, "run_times": ["structure search with the learned potential PET-MAD and D3 (234 atoms): 555 s on 16 vCPUs (AMD EPYC).", "r²SCAN+rVV10 potentials and edges of a bulk crystal in our DFT code, 2 runs (3 to 6 atoms): 5 to 6 s each on 16 vCPUs (AMD EPYC).", "HSE06 band edges of a bulk crystal in our DFT code (6 atoms): 12 s on 16 vCPUs (AMD EPYC).", "HSE06 band edges of a bulk crystal in our DFT code (3 atoms): 20 s on 16 vCPUs (AMD EPYC).", "r²SCAN+rVV10 relaxation of a slab in our DFT code, 3 runs (90 to 234 atoms): 213 to 1,470 s each on 16 vCPUs (Intel Xeon).", "r²SCAN+rVV10 single point of a slab in our DFT code, 3 runs (90 to 234 atoms): 131 to 1,170 s each on 16 vCPUs (Intel Xeon)."]}